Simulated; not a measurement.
{"series": "Guests on sites of N at the prismatic stacking fault on (1 1 -2 0), with a shift of 1/2[1 -1 0 1] in wurtzite GaN", "what_changes": "the guest", "about": "These values are gathered from the members' own records, and the series may have further members that aren't given here. A pair of members is compared in the methods that have both. The methods disagree on it if two put it in opposite orders, each by more than any stated margin, and it's otherwise too close to tell if one is within that margin. Signs are counted likewise. A percentage is null where the mean size is within the margin. Agreement between methods doesn't show that they're right.", "quantities": [{"quantity": "the segregation energy on the site nearest the fault's middle, in eV", "methods_and_checks": ["Each energy is against a site far from the fault, and is negative where the fault binds the guest. r²SCAN relaxed a member in the DFT code, with plane waves and PAW, and any other functional is a single point on that structure, scaled to its own volume but for HSE06 and TASK. No segregation energy has been checked against a measurement."], "members": [{"member": "a vacancy of N, at a charge of +1", "r2SCAN": -0.486, "HSE06": -0.473, "PBEsol": -0.443}, {"member": "O on a site of N, at a charge of +1", "r2SCAN": -0.319, "HSE06": -0.326, "PBEsol": -0.311}, {"member": "Si on a site of N, at a charge of −1", "r2SCAN": -0.514, "HSE06": -0.503, "PBEsol": -0.552}, {"member": "P on a site of N, neutral", "r2SCAN": -0.226, "HSE06": -0.214, "PBEsol": -0.231}, {"member": "S on a site of N, at a charge of +1", "r2SCAN": -0.327, "HSE06": -0.316, "PBEsol": -0.322}, {"member": "Ge on a site of N, at a charge of −1", "r2SCAN": -0.63, "HSE06": -0.628, "PBEsol": -0.676}, {"member": "As on a site of N, neutral", "r2SCAN": -0.406, "HSE06": -0.393, "PBEsol": -0.423}, {"member": "Se on a site of N, at a charge of +1", "r2SCAN": -0.474, "HSE06": -0.455, "PBEsol": -0.471}, {"member": "Sn on a site of N, at a charge of −1", "r2SCAN": -1.373, "HSE06": -1.331, "PBEsol": -1.379}, {"member": "Sb on a site of N, neutral", "r2SCAN": -1.001, "HSE06": -0.965, "PBEsol": -1.012}, {"member": "Te on a site of N, at a charge of +1", "r2SCAN": -0.904, "HSE06": -0.871, "PBEsol": -0.897}, {"member": "Bi on a site of N, neutral", "r2SCAN": -1.33, "HSE06": -1.276, "PBEsol": -1.339}], "agreement": {"margin": 0.01, "all methods": {"on_each_member's_sign": {"agree": 12, "disagree": 0}, "on_each_pair's_order": {"agree": 64, "disagree": 1, "too_close_to_tell": 1}}, "HSE06 against r2SCAN": {"on_each_member's_sign": {"agree": 12, "disagree": 0}, "on_each_pair's_order": {"agree": 65, "disagree": 0, "too_close_to_tell": 1}, "mean_difference": 0.0199, "mean_absolute_difference_as_percent_of_the_mean_size": 3.2, "mean_absolute_difference_in_changes_between_members_as_percent_of_their_mean_size": 4.5}, "PBEsol against r2SCAN": {"on_each_member's_sign": {"agree": 12, "disagree": 0}, "on_each_pair's_order": {"agree": 64, "disagree": 1, "too_close_to_tell": 1}, "mean_difference": -0.0055, "mean_absolute_difference_as_percent_of_the_mean_size": 2.5, "mean_absolute_difference_in_changes_between_members_as_percent_of_their_mean_size": 5.7}}}, {"quantity": "the segregation energy on the next site, 2.5 Å from the fault's middle, in eV", "methods_and_checks": ["Each energy is against a site far from the fault, and is negative where the fault binds the guest. r²SCAN relaxed a member in the DFT code, with plane waves and PAW, and any other functional is a single point on that structure, scaled to its own volume but for HSE06 and TASK. No segregation energy has been checked against a measurement."], "members": [{"member": "a vacancy of N, at a charge of +1", "r2SCAN": -0.102, "HSE06": -0.076, "PBEsol": -0.104}, {"member": "O on a site of N, at a charge of +1", "r2SCAN": 0.065, "HSE06": 0.069, "PBEsol": 0.058}, {"member": "Si on a site of N, at a charge of −1", "r2SCAN": 0.074, "HSE06": 0.097, "PBEsol": 0.088}, {"member": "P on a site of N, neutral", "r2SCAN": 0.156, "HSE06": 0.17, "PBEsol": 0.157}, {"member": "S on a site of N, at a charge of +1", "r2SCAN": 0.257, "HSE06": 0.266, "PBEsol": 0.244}, {"member": "Ge on a site of N, at a charge of −1", "r2SCAN": 0.094, "HSE06": 0.116, "PBEsol": 0.107}, {"member": "As on a site of N, neutral", "r2SCAN": 0.185, "HSE06": 0.199, "PBEsol": 0.186}, {"member": "Se on a site of N, at a charge of +1", "r2SCAN": 0.297, "HSE06": 0.308, "PBEsol": 0.285}, {"member": "Sn on a site of N, at a charge of −1", "r2SCAN": 0.103, "HSE06": 0.138, "PBEsol": 0.127}, {"member": "Sb on a site of N, neutral", "r2SCAN": 0.204, "HSE06": 0.23, "PBEsol": 0.215}, {"member": "Te on a site of N, at a charge of +1", "r2SCAN": 0.321, "HSE06": 0.342, "PBEsol": 0.318}, {"member": "Bi on a site of N, neutral", "r2SCAN": 0.212, "HSE06": 0.241, "PBEsol": 0.225}], "agreement": {"margin": 0.01, "all methods": {"on_each_member's_sign": {"agree": 12, "disagree": 0}, "on_each_pair's_order": {"agree": 63, "disagree": 0, "too_close_to_tell": 3}}, "HSE06 against r2SCAN": {"on_each_member's_sign": {"agree": 12, "disagree": 0}, "on_each_pair's_order": {"agree": 63, "disagree": 0, "too_close_to_tell": 3}, "mean_difference": 0.0195, "mean_absolute_difference_as_percent_of_the_mean_size": 11.3, "mean_absolute_difference_in_changes_between_members_as_percent_of_their_mean_size": 8.0}, "PBEsol against r2SCAN": {"on_each_member's_sign": {"agree": 12, "disagree": 0}, "on_each_pair's_order": {"agree": 63, "disagree": 0, "too_close_to_tell": 3}, "mean_difference": 0.00333, "mean_absolute_difference_as_percent_of_the_mean_size": 5.5, "mean_absolute_difference_in_changes_between_members_as_percent_of_their_mean_size": 10.1}}}]}